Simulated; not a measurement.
{"material": "P6₃/mmc Mo₂GaC(0001) on Pnma MoO₃(100)", "family": "metals on semiconductors and insulators", "design": {"substrate": "MoO3", "film": "Mo2GaC", "fit": 1}, "method": "One abrupt interface between two stoichiometric slabs in vacuum, at 0 K, with the film strained to the substrate. Indices are on the axes of each space group's standard setting. Each crystal was relaxed beforehand in r²SCAN+rVV10 in VASP. The learned potential PET-MAD ranked its faces and endings, and with D3 chose the arrangement, and but for magnetic metals and some other magnets set the film's thinning and inner displacements and each slab's far face, which DFT holds as they are. r²SCAN+rVV10 in our DFT code (PAW, 480 eV, dipole correction) relaxed up to 6 Å on each side of the interface, and the same atoms of each slab alone, for up to three pairs of endings. The values are those of the pair with the highest work of separation less the cost of its two cuts, which is the potential's less what the bare slabs gain in DFT. Band edges are those of the unstrained bulk crystals in HSE06, plus any spin–orbit shift from r²SCAN in VASP, lined up by the atoms' potentials in each slab's middle, and followed to the interface along any field there.", "check_against_measurements": {"summary": "The barriers were compared with published measurements on 249 pairs, whatever face was measured and with a pair's two barriers related by its measured gap, and were 0.45 eV off for electrons and 0.53 for holes (root mean square), with the largest misses on wide gaps. Their differences between two substrates under one metal beat predicting none, though for electrons only narrowly without the gaps of over 5 eV, but those between two metals on one substrate didn't: they were 0.44 eV off against 0.38, though 70% of those measured at 0.2 eV or more had the right sign. The works were compared with those of 62 pairs, mostly from liquid drops on ceramics or glass and then raised by 28% (the median by which the solid metals' calculated surface energies exceed their liquids' measured surface tensions), and were 0.76 J/m² too high on average, most of all on nitrides, SiC and diamond, and their differences were worse than predicting none (1.04 against 0.54 J/m²). The dipole is unchecked. Where two metals' barriers were calculated to differ by 0.65 eV or more, the measured difference was typically a third of that, so a ranking of metals is the calculation's, and may not hold in real contacts. The 25 electron barriers that were calculated at 0.6 eV or less, with 1.5 eV or more for holes, were 0.5 eV too low on average. About a fifth of the library was added after this comparison: most of its magnets, ordered alloys and semimetals, every crystal of over 24 atoms, and those with Pr, Nd or a noble gas. Eleven electron barriers with those metals, seven of them Cr's, were then 0.77 eV off, or 0.43 without Cr on BN, which was 2.2 eV too low. Three more were stopped unfinished.", "properties": {"electron barrier": {"bar": "missed, with an error in a change of substrate of 0.63 eV, against a bar of 0.40 and 1.31 for predicting no change", "least_change_taken_as_resolved": "0.65 eV"}, "hole barrier": {"bar": "missed, with an error in a change of substrate of 0.80 eV, against a bar of 0.40 and 1.71 for predicting no change", "least_change_taken_as_resolved": "0.8 eV"}}, "failed": {"a barrier's change between two metals on one substrate": "an error of 0.44 eV, against a bar of 0.40 and 0.38 for predicting no change", "work of separation": "an error in a change of 1.04 J/m², against a bar of 0.45 and 0.54 for predicting no change"}}, "known_limit": "Against measurements of liquid metals on crystals with a gap, this method's works of separation did worse than predicting no change. They are those of ideal, clean faces, and can be many times the measured ones, above all on diamond, SiC and nitrides.", "warnings": ["Nothing tests how far the two crystals would react in time, or whether this interface could be grown. Other faces, endings or oxygen contents can give very different values."], "caution": "Some of these results are doubtful; see the notes after them.", "substrate": {"formula": "MoO3", "space_group": "Pnma", "lattice_lengths_A": [13.616, 3.687, 3.901], "face": "(100)", "cells_in_the_ending": 1, "outer_planes_before_relaxing": "O, MoO at 1.8 Å, O at 2.2 Å", "on_the_relaxed_bare_face": "each element's outermost atom lies at a depth of 0.0 Å for O and 1.7 Å for Mo", "hse06_gap_eV": 3.2, "r2scan_rvv10_gap_without_spin_orbit_coupling_eV": 2.25, "spin_orbit_coupling_included": true, "bare_ionisation_energy_eV": 9.53, "bare_electron_affinity_eV": 6.32}, "film": {"formula": "Mo2GaC", "space_group": "P6_3/mmc", "lattice_lengths_A": [3.046, 3.046, 13.104], "face": "(0001)", "cells_in_the_ending": 1, "outer_planes_before_relaxing": "Mo, C at 1.2 Å, Mo at 2.3 Å", "on_the_relaxed_bare_face": "each element's outermost atom lies at a depth of 0.0 Å for Mo, 1.1 Å for C and 4.4 Å for Ga", "note": "The lattice lengths are the unstrained crystal's, and the bare levels the strained film's.", "bare_work_function_eV": 4.76}, "fit": "9 cells of Mo₂GaC(0001) on 5 of MoO₃(100), with [1-100] along [011], in 71.9 Å² and 192 atoms; the film is strained by +3.2% and −3.6% in the plane and +0.5% along its normal", "values": {"electron_barrier_eV": 0.26, "hole_barrier_eV": 2.95, "work_of_separation_J_per_m2": 2.12, "shortest_distance_across_A": 1.91, "interface_dipole_eV": -1.82}, "standard_errors": {"electron_barrier_eV": 0.2, "hole_barrier_eV": 0.2, "interface_dipole_eV": 0.2}, "definitions": {"electron_barrier_eV": "The substrate's conduction edge less the Fermi level.", "hole_barrier_eV": "The Fermi level less the substrate's valence edge.", "work_of_separation_J_per_m2": "The energy to part the interface into two relaxed slabs, with the film still strained.", "shortest_distance_across_A": "The shortest distance between an atom of the substrate and one of the film.", "interface_dipole_eV": "How far joining raises the film's levels against the substrate's, from where a common vacuum level puts them.", "standard_errors": "Rough allowances for tied endings, a field in a slab, charge in r²SCAN's bands or a semimetal's gap on the k-mesh. They aren't statistical, and leave out the method's own error."}, "search": ["the learned potential PET-MAD, with D3's dispersion, relaxed 32 placings of 2 pairs of endings, and has a work of separation of 2.54 J/m² for this one", "MoO₃ ends, before relaxing and in one cell of its face, in O, MoO at 1.8 Å, O at 2.2 Å", "Mo₂GaC ends, before relaxing and in one cell of its face, in Mo, C at 1.2 Å, Mo at 2.3 Å"], "other_endings": [], "bonding": "shortest distance across 1.91 Å (Mo–O, the film's atom first); contacts within 1.17 times their covalent radii and 0.7 Å of both atoms' shortest: Mo–O 12.5 per nm² at 1.91–2.24 Å", "structure": {"cell_A": [[3.687, 3.901, 0.0], [-11.061, 7.803, 0.0], [0.0, 0.0, 46.08]], "symbols": "O Mo O O O O Mo O O Mo O O O O Mo O O Mo O O O O Mo O O Mo O O O O Mo O O Mo O O O O Mo O O Mo O O O O Mo O O Mo O O O O Mo O O Mo O O O O Mo O O Mo O O O O Mo O O Mo O O O O Mo O O Mo O O O O Mo O O Mo O O O O Mo O O Mo O O O O Mo O O Mo O O O O Mo O O Mo O O O O Mo O Ga Mo C Mo Ga Mo C Mo Ga Mo C Mo Ga Mo C Mo Ga Mo C Mo Ga Mo C Mo Ga Mo C Mo Ga Mo C Mo Ga Mo C Mo Ga Mo C Mo Ga Mo C Mo Ga Mo C Mo Ga Mo C Mo Ga Mo C Mo Ga Mo C Mo Ga Mo C Mo Ga Mo C Mo Ga Mo C Mo", "substrate_atoms": 120, "positions_from_the_learned_potential_A": [[-6.45, 7.92, 6.73], [-6.45, 8.09, 8.39], [-6.46, 9.82, 8.6], [-4.61, 7.79, 8.93], [-10.14, 7.8, 10.77], [-4.61, 9.68, 11.07], [-8.3, 7.51, 11.29], [-8.3, 7.67, 12.96], [-6.45, 9.62, 13.55], [-6.45, 9.45, 15.22], [-10.14, 7.72, 15.44], [-4.61, 9.75, 15.75], [-6.45, 9.75, 17.57], [-4.61, 7.89, 17.88], [-8.3, 6.15, 18.1], [-8.3, 5.99, 19.77], [-6.45, 7.94, 20.36], [-6.44, 8.12, 22.01], [-6.44, 9.87, 22.25], [-4.58, 7.79, 22.56], [-10.16, 7.71, 24.86], [-4.6, 9.71, 24.52], [-8.27, 7.54, 24.7], [-7.87, 7.64, 26.47], [-2.77, 4.01, 6.73], [-2.77, 4.18, 8.39], [-2.77, 5.92, 8.6], [-0.93, 3.89, 8.93], [-2.77, 7.8, 10.77], [-0.93, 5.78, 11.07], [-4.61, 3.61, 11.29], [-4.61, 3.77, 12.96], [-2.77, 5.72, 13.55], [-2.77, 5.55, 15.22], [-2.77, 7.72, 15.44], [-0.92, 5.85, 15.75], [-2.77, 5.85, 17.57], [-0.92, 3.98, 17.88], [-0.92, 6.15, 18.1], [-0.92, 5.99, 19.77], [-2.77, 4.04, 20.36], [-2.76, 4.18, 22.01], [-2.71, 5.93, 22.27], [-0.95, 3.88, 22.66], [-2.8, 7.91, 24.36], [-1.01, 5.82, 24.76], [-4.66, 3.64, 24.86], [-5.13, 3.75, 26.87], [-2.77, 7.92, 6.73], [-2.77, 8.09, 8.39], [-6.46, 5.92, 8.6], [-4.61, 3.89, 8.93], [-6.46, 7.8, 10.77], [-4.61, 5.78, 11.07], [-4.61, 7.51, 11.29], [-4.61, 7.67, 12.96], [-6.45, 5.72, 13.55], [-6.45, 5.55, 15.22], [-6.45, 7.72, 15.44], [-4.61, 5.85, 15.75], [-6.45, 5.85, 17.57], [-4.61, 3.98, 17.88], [-4.61, 6.15, 18.1], [-4.61, 5.99, 19.77], [-2.77, 7.94, 20.36], [-2.74, 8.1, 22.02], [-6.44, 5.95, 22.22], [-4.56, 3.95, 22.77], [-6.4, 7.84, 24.23], [-4.61, 5.83, 25.02], [-4.61, 7.59, 24.75], [-4.66, 8.06, 26.48], [-10.14, 7.92, 6.73], [-10.14, 8.09, 8.39], [0.92, 2.02, 8.6], [-8.3, 7.79, 8.93], [0.92, 3.9, 10.77], [-8.3, 9.68, 11.07], [2.76, 3.61, 11.29], [2.77, 3.77, 12.96], [0.92, 1.82, 13.55], [0.92, 1.65, 15.22], [0.92, 3.82, 15.44], [-8.3, 9.75, 15.75], [0.92, 1.95, 17.57], [-8.3, 7.89, 17.88], [-8.3, 10.05, 18.1], [-8.3, 9.89, 19.77], [-10.14, 7.94, 20.36], [-10.15, 8.1, 22.0], [0.91, 2.06, 22.26], [-8.33, 7.86, 22.61], [0.92, 3.93, 24.37], [-8.35, 9.65, 24.73], [2.74, 3.6, 24.87], [2.55, 3.47, 26.89], [0.92, 4.01, 6.73], [0.92, 4.18, 8.39], [-2.77, 2.02, 8.6], [2.76, 3.89, 8.93], [-2.77, 3.9, 10.77], [-0.93, 1.88, 11.07], [-0.92, 3.61, 11.29], [-0.92, 3.77, 12.96], [0.92, 5.72, 13.55], [0.92, 5.55, 15.22], [-2.77, 3.82, 15.44], [-0.92, 1.95, 15.75], [-2.77, 1.95, 17.57], [2.77, 3.98, 17.88], [-0.92, 2.25, 18.1], [-0.92, 2.08, 19.77], [0.92, 4.04, 20.36], [0.93, 4.17, 22.03], [-2.78, 2.03, 22.28], [2.8, 3.93, 22.73], [-2.79, 3.86, 24.8], [-0.93, 1.81, 24.96], [-0.93, 3.58, 24.76], [-0.66, 3.94, 26.51], [0.15, 0.75, 39.35], [-1.48, 1.18, 37.26], [2.59, 3.35, 36.09], [0.11, 0.75, 34.9], [-1.57, 1.2, 32.79], [0.14, 0.8, 30.69], [2.6, 3.37, 29.63], [-1.48, 1.07, 28.37], [-1.9, 2.92, 39.35], [-3.53, 3.35, 37.26], [0.54, 5.52, 36.09], [-1.94, 2.92, 34.9], [-3.62, 3.36, 32.79], [-1.92, 2.94, 30.69], [0.56, 5.56, 29.47], [-3.63, 3.36, 28.34], [0.97, 3.79, 39.35], [-0.67, 4.22, 37.26], [-0.28, 2.49, 36.09], [0.93, 3.79, 34.9], [-0.75, 4.23, 32.79], [0.89, 3.8, 30.7], [-0.31, 2.47, 29.42], [-0.65, 4.23, 28.36], [-3.95, 5.09, 39.35], [-5.58, 5.52, 37.26], [-5.2, 3.79, 36.09], [-3.99, 5.09, 34.9], [-5.66, 5.53, 32.79], [-3.96, 5.12, 30.69], [-5.17, 3.78, 29.62], [-5.56, 5.35, 28.35], [-1.08, 5.95, 39.35], [-2.71, 6.39, 37.26], [-2.33, 4.65, 36.09], [-1.12, 5.96, 34.9], [-2.8, 6.4, 32.79], [-1.12, 5.91, 30.69], [-2.35, 4.63, 29.42], [-2.64, 6.45, 28.38], [-6.0, 7.25, 39.35], [-7.63, 7.69, 37.26], [-7.25, 5.96, 36.09], [-6.04, 7.26, 34.9], [-7.71, 7.7, 32.79], [-6.03, 7.26, 30.65], [-7.23, 5.96, 29.41], [-7.65, 7.72, 28.34], [-3.13, 8.12, 39.35], [-4.76, 8.55, 37.26], [-4.38, 6.82, 36.09], [-3.17, 8.12, 34.9], [-4.84, 8.56, 32.79], [-3.21, 8.13, 30.68], [-4.4, 6.77, 29.4], [-4.74, 8.51, 28.35], [-8.05, 9.42, 39.35], [1.38, 2.05, 37.26], [-9.29, 8.12, 36.09], [-8.08, 9.42, 34.9], [1.3, 2.06, 32.79], [-8.08, 9.39, 30.68], [-9.32, 8.12, 29.42], [1.44, 2.15, 28.39], [-8.87, 6.39, 39.35], [-6.81, 10.72, 37.26], [-6.43, 8.99, 36.09], [-8.9, 6.39, 34.9], [-6.89, 10.73, 32.79], [-8.88, 6.39, 30.65], [-6.42, 9.02, 29.43], [-6.94, 10.77, 28.35]], "relaxed_positions_A": [[-6.45, 7.92, 6.73], [-6.45, 8.09, 8.39], [-6.46, 9.82, 8.6], [-4.61, 7.79, 8.93], [-10.14, 7.8, 10.77], [-4.61, 9.68, 11.07], [-8.3, 7.51, 11.29], [-8.3, 7.67, 12.96], [-6.45, 9.62, 13.55], [-6.45, 9.45, 15.22], [-10.14, 7.72, 15.44], [-4.61, 9.75, 15.75], [-6.45, 9.75, 17.57], [-4.61, 7.89, 17.88], [-8.3, 6.15, 18.1], [-8.3, 5.99, 19.77], [-6.45, 7.94, 20.36], [-6.42, 8.1, 22.02], [-6.42, 9.91, 22.24], [-4.56, 7.84, 22.61], [-10.15, 7.91, 24.69], [-4.64, 9.76, 24.55], [-8.29, 7.59, 24.68], [-8.08, 7.7, 26.46], [-2.77, 4.01, 6.73], [-2.77, 4.18, 8.39], [-2.77, 5.92, 8.6], [-0.93, 3.89, 8.93], [-2.77, 7.8, 10.77], [-0.93, 5.78, 11.07], [-4.61, 3.61, 11.29], [-4.61, 3.77, 12.96], [-2.77, 5.72, 13.55], [-2.77, 5.55, 15.22], [-2.77, 7.72, 15.44], [-0.92, 5.85, 15.75], [-2.77, 5.85, 17.57], [-0.92, 3.98, 17.88], [-0.92, 6.15, 18.1], [-0.92, 5.99, 19.77], [-2.77, 4.04, 20.36], [-2.8, 4.15, 22.03], [-2.76, 5.9, 22.26], [-0.97, 3.88, 22.65], [-2.78, 7.9, 24.39], [-0.93, 5.93, 24.89], [-4.63, 3.74, 25.06], [-5.49, 3.86, 26.88], [-2.77, 7.92, 6.73], [-2.77, 8.09, 8.39], [-6.46, 5.92, 8.6], [-4.61, 3.89, 8.93], [-6.46, 7.8, 10.77], [-4.61, 5.78, 11.07], [-4.61, 7.51, 11.29], [-4.61, 7.67, 12.96], [-6.45, 5.72, 13.55], [-6.45, 5.55, 15.22], [-6.45, 7.72, 15.44], [-4.61, 5.85, 15.75], [-6.45, 5.85, 17.57], [-4.61, 3.98, 17.88], [-4.61, 6.15, 18.1], [-4.61, 5.99, 19.77], [-2.77, 7.94, 20.36], [-2.73, 8.11, 22.02], [-6.43, 5.96, 22.21], [-4.61, 3.94, 22.69], [-6.41, 7.83, 24.23], [-4.62, 5.85, 25.02], [-4.6, 7.63, 24.79], [-4.74, 8.03, 26.52], [-10.14, 7.92, 6.73], [-10.14, 8.09, 8.39], [0.92, 2.02, 8.6], [-8.3, 7.79, 8.93], [0.92, 3.9, 10.77], [-8.3, 9.68, 11.07], [2.76, 3.61, 11.29], [2.77, 3.77, 12.96], [0.92, 1.82, 13.55], [0.92, 1.65, 15.22], [0.92, 3.82, 15.44], [-8.3, 9.75, 15.75], [0.92, 1.95, 17.57], [-8.3, 7.89, 17.88], [-8.3, 10.05, 18.1], [-8.3, 9.89, 19.77], [-10.14, 7.94, 20.36], [-10.16, 8.03, 22.01], [0.89, 2.05, 22.26], [-8.3, 7.96, 22.61], [0.87, 3.91, 24.39], [-8.23, 9.76, 24.77], [2.73, 3.69, 24.88], [2.27, 3.55, 26.85], [0.92, 4.01, 6.73], [0.92, 4.18, 8.39], [-2.77, 2.02, 8.6], [2.76, 3.89, 8.93], [-2.77, 3.9, 10.77], [-0.93, 1.88, 11.07], [-0.92, 3.61, 11.29], [-0.92, 3.77, 12.96], [0.92, 5.72, 13.55], [0.92, 5.55, 15.22], [-2.77, 3.82, 15.44], [-0.92, 1.95, 15.75], [-2.77, 1.95, 17.57], [2.77, 3.98, 17.88], [-0.92, 2.25, 18.1], [-0.92, 2.08, 19.77], [0.92, 4.04, 20.36], [0.92, 4.09, 22.03], [-2.82, 1.97, 22.29], [2.77, 3.95, 22.75], [-2.79, 4.02, 24.48], [-1.01, 1.86, 24.92], [-0.96, 3.64, 24.77], [-0.9, 3.92, 26.52], [-0.11, 0.92, 39.29], [-1.74, 1.35, 37.2], [2.33, 3.52, 36.03], [-0.15, 0.92, 34.84], [-1.83, 1.37, 32.74], [-0.12, 0.96, 30.65], [2.35, 3.55, 29.57], [-1.75, 1.24, 28.32], [-2.16, 3.09, 39.29], [-3.79, 3.52, 37.2], [0.28, 5.69, 36.03], [-2.2, 3.09, 34.84], [-3.88, 3.53, 32.74], [-2.18, 3.09, 30.63], [0.28, 5.73, 29.41], [-3.87, 3.52, 28.21], [0.71, 3.96, 39.29], [-0.92, 4.39, 37.2], [-0.54, 2.66, 36.03], [0.67, 3.96, 34.84], [-1.01, 4.4, 32.74], [0.66, 3.96, 30.67], [-0.56, 2.62, 29.41], [-0.94, 4.38, 28.36], [-4.21, 5.26, 39.29], [-5.84, 5.69, 37.2], [-5.46, 3.96, 36.03], [-4.25, 5.26, 34.84], [-5.92, 5.7, 32.74], [-4.21, 5.26, 30.66], [-5.41, 3.95, 29.55], [-5.83, 5.53, 28.34], [-1.34, 6.12, 39.29], [-2.97, 6.56, 37.2], [-2.59, 4.83, 36.03], [-1.38, 6.13, 34.84], [-3.06, 6.57, 32.74], [-1.37, 6.09, 30.66], [-2.63, 4.8, 29.41], [-2.92, 6.61, 28.37], [-6.26, 7.42, 39.29], [-7.89, 7.86, 37.2], [-7.51, 6.13, 36.03], [-6.3, 7.43, 34.84], [-7.97, 7.87, 32.74], [-6.26, 7.41, 30.64], [-7.5, 6.13, 29.43], [-7.9, 7.86, 28.35], [-3.39, 8.29, 39.29], [-5.02, 8.72, 37.2], [-4.64, 6.99, 36.03], [-3.43, 8.29, 34.84], [-5.1, 8.74, 32.74], [-3.43, 8.29, 30.67], [-4.65, 6.93, 29.42], [-5.01, 8.68, 28.37], [-8.31, 9.59, 39.29], [1.12, 2.22, 37.2], [-9.55, 8.29, 36.03], [-8.34, 9.59, 34.84], [1.04, 2.23, 32.74], [-8.33, 9.57, 30.66], [-9.58, 8.28, 29.42], [1.19, 2.32, 28.37], [-9.13, 6.56, 39.29], [-7.07, 10.89, 37.2], [-6.69, 9.16, 36.03], [-9.16, 6.56, 34.84], [-7.15, 10.9, 32.74], [-9.14, 6.56, 30.64], [-6.69, 9.18, 29.44], [-7.17, 10.93, 28.31]], "largest_force_eV_per_A": 0.13}, "notes_on_the_results": {"warnings": ["The Fermi level has reached r²SCAN's own conduction band, whose carriers hold it back, so the barriers are less sure. The edges are read just behind the relaxed atoms."]}, "run_times": ["structure search with the learned potential PET-MAD and D3 (192 atoms): 496 s on 16 vCPUs (Intel Xeon).", "r²SCAN+rVV10 potentials and edges of a bulk crystal in our DFT code (16 atoms): 6 s on 16 vCPUs (AMD EPYC).", "HSE06 band edges of a bulk crystal in our DFT code (16 atoms): 13 s on 16 vCPUs (Intel Xeon).", "r²SCAN+rVV10 relaxation of a slab in our DFT code, 3 runs (72 to 192 atoms): 80 to 2,049 s each on 16 vCPUs (AMD EPYC, Intel Xeon).", "r²SCAN+rVV10 single point of a slab in our DFT code (192 atoms): 361 s on 60 vCPUs (Intel Xeon).", "r²SCAN+rVV10 single point of a slab in our DFT code, 2 runs (72 to 120 atoms): 81 to 132 s each on 16 vCPUs (AMD EPYC)."]}